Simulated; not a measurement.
{"series": "NH₂ replaced by Cl, on β-Si₃N₄(0001) with 6.0 NH₂ and 6.0 NH per nm²", "what_changes": "the coverage", "about": "These values are gathered from the members' own records, and the series may have further members that aren't given here. A pair of members is compared in the methods that have both. The methods disagree on it if two put it in opposite orders, each by more than any stated margin, and it's otherwise too close to tell if one is within that margin. Signs are counted likewise. A percentage is null where the mean size is within the margin. Agreement between methods doesn't show that they're right.", "quantities": [{"quantity": "the mean energy of NH₂(surface) + HCl(g) → Cl(surface) + NH₃(g), in eV", "methods_and_checks": ["r²SCAN+rVV10, on the lowest structures that a search on learned potentials and DFT's relaxations found. A mean or a change counts from the starting surface. RPBE, rev-vdW-DF2 and HSE06 are single points on the r²SCAN+rVV10 structures and lattice, and of those only rev-vdW-DF2 has dispersion. The cell keeps the untreated lattice, so a modified layer can be strained. Energies have no zero-point, thermal or spin–orbit terms, and none is a barrier. These values haven't been checked against measurements."], "members": [{"member": "0.7 per nm², or 1/3 for each (1×1) cell of the unreconstructed face", "note": "The added atoms lie on the surface, and break none of its back bonds.", "r²SCAN+rVV10": -0.45, "RPBE": -0.49, "rev-vdW-DF2": -0.43, "HSE06": -0.43}, {"member": "2.0 per nm², or 1 for each (1×1) cell of the unreconstructed face", "note": "The added atoms lie on the surface, and break none of its back bonds.", "r²SCAN+rVV10": -0.48, "RPBE": -0.51, "rev-vdW-DF2": -0.46, "HSE06": -0.46}, {"member": "4.0 per nm², or 2 for each (1×1) cell of the unreconstructed face", "note": "The added atoms lie on the surface, and break none of its back bonds.", "r²SCAN+rVV10": -0.42, "RPBE": -0.44, "rev-vdW-DF2": -0.4, "HSE06": -0.4}, {"member": "6.0 per nm², or 3 for each (1×1) cell of the unreconstructed face", "note": "The added atoms lie on the surface, and break none of its back bonds.", "r²SCAN+rVV10": -0.36, "RPBE": -0.38, "rev-vdW-DF2": -0.34, "HSE06": -0.34}], "agreement": {"margin": 0.03, "all methods": {"on_each_member's_sign": {"agree": 4, "disagree": 0}, "on_each_pair's_order": {"agree": 4, "disagree": 0, "too_close_to_tell": 2}}, "RPBE against r²SCAN+rVV10": {"on_each_member's_sign": {"agree": 4, "disagree": 0}, "on_each_pair's_order": {"agree": 4, "disagree": 0, "too_close_to_tell": 2}, "mean_difference": -0.0275, "mean_absolute_difference_as_percent_of_the_mean_size": 6.4, "mean_absolute_difference_in_changes_between_members_as_percent_of_their_mean_size": 17.9}, "rev-vdW-DF2 against r²SCAN+rVV10": {"on_each_member's_sign": {"agree": 4, "disagree": 0}, "on_each_pair's_order": {"agree": 4, "disagree": 0, "too_close_to_tell": 2}, "mean_difference": 0.02, "mean_absolute_difference_as_percent_of_the_mean_size": 4.7, "mean_absolute_difference_in_changes_between_members_as_percent_of_their_mean_size": 0.0}, "HSE06 against r²SCAN+rVV10": {"on_each_member's_sign": {"agree": 4, "disagree": 0}, "on_each_pair's_order": {"agree": 4, "disagree": 0, "too_close_to_tell": 2}, "mean_difference": 0.02, "mean_absolute_difference_as_percent_of_the_mean_size": 4.7, "mean_absolute_difference_in_changes_between_members_as_percent_of_their_mean_size": 0.0}}}, {"quantity": "the rise of the vacuum level over the slab's inside, in eV", "methods_and_checks": ["r²SCAN+rVV10, on the lowest structures that a search on learned potentials and DFT's relaxations found. A mean or a change counts from the starting surface. RPBE, rev-vdW-DF2 and HSE06 are single points on the r²SCAN+rVV10 structures and lattice, and of those only rev-vdW-DF2 has dispersion. The cell keeps the untreated lattice, so a modified layer can be strained. Energies have no zero-point, thermal or spin–orbit terms, and none is a barrier. These values haven't been checked against measurements."], "members": [{"member": "0.7 per nm², or 1/3 for each (1×1) cell of the unreconstructed face", "r²SCAN+rVV10": 0.28, "RPBE": 0.27, "rev-vdW-DF2": 0.27, "HSE06": 0.29}, {"member": "2.0 per nm², or 1 for each (1×1) cell of the unreconstructed face", "r²SCAN+rVV10": 0.83, "RPBE": 0.81, "rev-vdW-DF2": 0.8, "HSE06": 0.85}, {"member": "4.0 per nm², or 2 for each (1×1) cell of the unreconstructed face", "r²SCAN+rVV10": 1.58, "RPBE": 1.54, "rev-vdW-DF2": 1.52, "HSE06": 1.6}, {"member": "6.0 per nm², or 3 for each (1×1) cell of the unreconstructed face", "r²SCAN+rVV10": 2.25, "RPBE": 2.2, "rev-vdW-DF2": 2.17, "HSE06": 2.28}], "agreement": {"margin": 0.03, "all methods": {"on_each_member's_sign": {"agree": 4, "disagree": 0}, "on_each_pair's_order": {"agree": 6, "disagree": 0}}, "RPBE against r²SCAN+rVV10": {"on_each_member's_sign": {"agree": 4, "disagree": 0}, "on_each_pair's_order": {"agree": 6, "disagree": 0}, "mean_difference": -0.03, "mean_absolute_difference_as_percent_of_the_mean_size": 2.4, "mean_absolute_difference_in_changes_between_members_as_percent_of_their_mean_size": 2.1}, "rev-vdW-DF2 against r²SCAN+rVV10": {"on_each_member's_sign": {"agree": 4, "disagree": 0}, "on_each_pair's_order": {"agree": 6, "disagree": 0}, "mean_difference": -0.045, "mean_absolute_difference_as_percent_of_the_mean_size": 3.6, "mean_absolute_difference_in_changes_between_members_as_percent_of_their_mean_size": 3.6}, "HSE06 against r²SCAN+rVV10": {"on_each_member's_sign": {"agree": 4, "disagree": 0}, "on_each_pair's_order": {"agree": 6, "disagree": 0}, "mean_difference": 0.02, "mean_absolute_difference_as_percent_of_the_mean_size": 1.6, "mean_absolute_difference_in_changes_between_members_as_percent_of_their_mean_size": 0.9}}}]}